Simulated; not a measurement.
{"material": "amorphous Ge₃₀Si₁₆S₅₄", "family": "chalcogenide glasses", "design": {"Ge": 30, "As": 0, "Sb": 0, "Si": 16, "Ga": 0, "chalcogens": {"S": 100}}, "nominal_atomic_percent": {"Ge": 30, "Si": 16, "S": 54.0}, "method": "One small cell of this glass, which a learned potential quenched from the melt. r²SCAN-D3 in the DFT code relaxed the atoms without spin, in a cell whose volume the potential had set, and HSE06 was run on the result. A gap lies between a cell's highest filled and lowest empty levels at Γ. The gap without tail states leaves about four orbitals per hundred atoms out of each band. The formation energy is from the elements' crystals, with no correction. The quench is many orders of magnitude faster than any real melt's, and the glass has no hydrogen or pores, so a deposited film may be denser or lighter. This composition may crystallise or unmix when it is really melted. In tests r²SCAN-D3 lowered the potential's resting cells by 20 to 75 meV/atom, so the potential's structures are approximate.", "check_against_measurements": "None of these values has been checked against measurements.", "atoms_in_the_cell": {"Ge": 24, "S": 43, "Si": 13}, "shows_crystalline_order": false, "formation_energy_ev_per_atom": -0.355, "r2scan_gap_ev": 1.31, "r2scan_gap_without_tail_states_ev": 1.967, "hse06_gap_ev": 1.743, "hse06_gap_without_tail_states_ev": 2.413, "relaxation": {"converged": true, "steps": 24, "energy_change_ev": -1.974, "largest_force_left_ev_per_angstrom": 0.054}, "structure_from_the_learned_potential": {"cubic_cell_side_angstrom": 12.964, "positions_angstrom": {"Ge": [[5.56, 12.493, 4.563], [6.548, 2.994, 5.954], [0.687, 7.184, 7.174], [8.838, 7.084, 2.626], [5.204, 6.206, 3.448], [6.771, 11.246, 12.619], [2.042, 9.879, 0.693], [10.104, 8.403, 0.938], [4.508, 2.893, 7.528], [3.315, 0.502, 4.847], [5.928, 11.964, 2.068], [5.009, 0.976, 11.784], [11.123, 5.744, 10.138], [1.179, 0.757, 7.499], [8.856, 0.346, 3.491], [2.915, 1.017, 0.615], [6.515, 4.156, 3.764], [1.963, 4.185, 8.545], [6.538, 7.617, 1.864], [12.631, 8.639, 0.986], [6.881, 8.739, 12.604], [8.848, 4.618, 3.017], [2.101, 11.236, 4.971], [2.769, 6.185, 3.05]], "S": [[3.591, 0.688, 7.137], [11.97, 4.27, 2.294], [1.863, 1.976, 9.59], [1.148, 11.649, 8.614], [9.579, 10.459, 1.797], [7.207, 1.29, 12.533], [0.812, 1.725, 3.119], [5.096, 11.74, 11.206], [2.772, 6.261, 10.706], [6.245, 9.678, 2.894], [8.619, 3.419, 6.814], [3.639, 8.12, 0.772], [5.405, 7.383, 5.381], [5.525, 10.726, 6.017], [5.744, 2.62, 2.265], [0.185, 3.258, 12.255], [5.603, 8.114, 10.822], [3.653, 12.012, 1.678], [2.969, 9.392, 3.918], [5.51, 1.987, 9.553], [6.31, 5.255, 8.797], [1.641, 4.844, 4.635], [5.56, 4.302, 12.155], [12.431, 4.077, 8.76], [12.597, 7.638, 9.445], [8.583, 3.575, 10.361], [1.068, 12.774, 12.761], [9.099, 8.204, 4.586], [0.142, 6.719, 12.789], [10.991, 0.982, 1.042], [2.067, 9.415, 11.157], [9.409, 11.614, 5.049], [9.742, 6.23, 8.309], [8.987, 8.217, 11.957], [8.641, 4.174, 0.765], [0.237, 11.427, 3.635], [11.594, 1.008, 10.55], [10.516, 1.831, 4.349], [12.736, 7.867, 3.173], [2.475, 4.453, 1.505], [12.348, 9.38, 6.41], [2.461, 8.603, 7.594], [7.221, 0.865, 5.39]], "Si": [[6.465, 3.745, 10.299], [1.032, 3.838, 2.895], [12.904, 2.632, 10.246], [12.482, 1.234, 12.494], [9.951, 10.003, 3.848], [12.228, 9.656, 4.208], [4.969, 9.289, 4.598], [1.307, 10.276, 7.037], [11.71, 2.174, 2.668], [1.042, 7.457, 11.02], [3.688, 7.975, 11.638], [6.822, 3.135, 0.512], [8.374, 4.657, 8.514]]}}, "structure_relaxed_by_dft": {"cubic_cell_side_angstrom": 12.964, "positions_angstrom": {"Ge": [[5.553, 12.427, 4.502], [6.391, 2.961, 5.923], [0.557, 7.419, 7.268], [9.004, 7.053, 2.822], [5.137, 6.168, 3.37], [7.341, 11.283, 12.621], [2.152, 9.702, 0.999], [10.207, 8.296, 1.032], [4.33, 2.942, 7.53], [3.341, 0.597, 4.421], [6.112, 11.722, 2.048], [5.168, 0.752, 11.627], [10.775, 5.926, 10.189], [1.254, 0.764, 7.142], [8.546, 0.284, 3.509], [3.107, 1.066, 0.679], [6.353, 4.046, 3.706], [1.264, 4.526, 7.828], [6.689, 7.478, 1.911], [12.688, 8.471, 1.082], [6.972, 8.723, 12.716], [8.674, 4.534, 3.033], [2.28, 11.256, 4.818], [2.648, 6.204, 2.909]], "S": [[3.649, 0.762, 6.841], [12.237, 4.525, 2.521], [1.705, 2.307, 8.99], [1.249, 11.786, 8.511], [9.642, 10.381, 1.835], [7.383, 1.334, 12.294], [0.272, 1.632, 3.571], [5.546, 11.548, 11.207], [2.713, 6.182, 10.639], [6.383, 9.522, 2.993], [8.336, 4.057, 6.467], [3.582, 7.702, 0.906], [5.537, 7.213, 5.391], [5.578, 10.687, 6.041], [5.914, 2.437, 2.171], [0.497, 3.292, 12.021], [5.631, 7.934, 10.992], [3.838, 12.005, 1.647], [3.066, 9.257, 3.984], [5.629, 1.928, 9.38], [6.063, 5.323, 8.805], [1.626, 4.382, 5.444], [5.559, 4.231, 12.105], [11.945, 4.061, 8.729], [12.484, 7.678, 9.604], [8.562, 3.655, 10.053], [1.119, 12.87, 0.029], [9.132, 8.234, 4.728], [0.113, 6.545, 12.827], [10.951, 1.47, 0.848], [2.132, 9.267, 11.373], [9.524, 11.759, 5.017], [9.462, 6.61, 8.368], [9.098, 8.027, 12.062], [8.581, 4.345, 0.775], [0.403, 11.284, 3.526], [11.722, 0.949, 10.568], [9.855, 2.624, 3.88], [12.712, 7.73, 3.325], [2.686, 3.921, 2.327], [12.42, 9.536, 6.419], [2.457, 8.648, 7.645], [7.207, 0.804, 5.488]], "Si": [[6.43, 3.741, 10.205], [0.978, 3.642, 3.54], [12.847, 2.668, 10.074], [12.649, 1.357, 12.482], [10.023, 10.025, 3.908], [12.277, 9.61, 4.219], [5.081, 9.155, 4.686], [1.46, 10.404, 6.962], [11.566, 2.517, 2.596], [1.0, 7.39, 11.116], [3.698, 7.74, 11.74], [6.898, 3.085, 0.397], [8.149, 4.967, 8.384]]}}, "run_times": ["a learned potential's quench at 0.5 K/ps in LAMMPS, 4 melts to a run, 4 runs (400 atoms): 4,733 to 9,645 s each on 4 vCPUs (AMD EPYC, Intel Xeon).", "a learned potential's quench of 6 small cells in LAMMPS (80 atoms): 290 s on 4 vCPUs (AMD EPYC).", "r²SCAN-D3 relaxation, 6 runs (79 to 81 atoms): 54 to 207 s each on 16 vCPUs (AMD EPYC).", "r²SCAN-D3 single point, 6 runs (79 to 81 atoms): 11 to 12 s each on 16 vCPUs (AMD EPYC).", "HSE06 single point, 6 runs (79 to 81 atoms): 18 to 25 s each on 16 vCPUs (AMD EPYC)."]}